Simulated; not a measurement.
{"series": "Thermal ALD from Ir(acac)3 and O3 and then H2", "what_changes": "the film or its face", "about": "These values are gathered from the members' own records, and the series may have further members that aren't given here. A pair of members is compared in the methods that have both. The methods disagree on it if two put it in opposite orders, each by more than any stated margin, and it's otherwise too close to tell if one is within that margin. Signs are counted likewise. A percentage is null where the mean size is within the margin. Agreement between methods doesn't show that they're right.", "quantities": [{"quantity": "the lowest temperature at which the film grows, limited or not, in K", "methods_and_checks": ["Our own mean-field simulations of thermal ALD on one face of the film, every 25 °C from 50 to 650 °C, with rate constants from plane-wave DFT: rev-vdW-DF2's structures and vibrations, and each functional's single points. Doses are 10 Pa of the precursor for 2 s and 100 Pa of each co-reactant for 10 s. optB88-vdW is close kin to rev-vdW-DF2, and RPBE has no dispersion, which can give a molecule a false barrier to landing. The model has only the film's own surface and buries free carbon only where a quantity says so, so it can miss the decomposition that ends a real window. It assumes that by-products never return, so that an uphill cycle can run, that a dose of Si or B limits itself, and that just one layer of a compound film can react in a cycle, and mixes freely. It also assumes that H and a co-reactant's own species don't crowd the precursor's, though in DFT's layers they do. Many windows rest on that, so a note gives rev-vdW-DF2's value with shared crowding where it differs. Each cycle has its own list of steps, whose choice can change a carbon-bearing precursor's growth hundreds of times, and decide whether there is any. A full layer can jam, since a step's products need their whole size in it, which can give a false lack of growth. Growth can be very sensitive to those sizes: making one residue 7% smaller cut one cycle's a hundredfold, and giving fragments that differ only in H their own sizes, in place of one, moved some onsets by over 200 K, in several functionals alike. Growth counts as the film's where it's near its composition, the precursor doesn't go on depositing with its residues, and no one foreign solid stays favoured, with over one atom a nm² of its foreign elements on the face, through all the doses (in unlimited growth, the precursor's) of the last cycle, or of most of the last ones where they swing. One usually is after some dose, so a real film may be impure. Growth doesn't count as self-limited where a longer dose of the precursor, or of a co-reactant with Al or Zn, was found to raise the deposit steeply, to several layers. All four functionals put every checked deposition from a halide, a carbonyl or RuO4 too far uphill, by about half of its enthalpy's mean size, so a lack of growth, or etching, may be false even where they agree. This model missed our pass mark against published processes (70% of each outcome right, and temperatures within 50 K, better than guessing their median and 75% in order). So did an earlier version, whose cases guided its changes. It ran at its own doses, on flat faces, and is fitted to no case, but wasn't built blind to any. Growth counted, self-limited or not, at any temperature that the paper tried, unless one foreign solid stayed favoured. The figures are rev-vdW-DF2's. Its new cases are too few for a pass. Of 6 processes that grew the metal, it grew it in 3, but all of those are just old cases with one more dose. In 6 that grew an oxide or a nitride, it grew no metal, but nothing else either. For 7 precursors, its temperatures of decomposition were a mean 219 K from the published ones (42% of the absolute temperature; +162 K with its sign), or 120 K (23%; +40 K) if their carbon can become graphite, against 85 K for guessing their median. Many of the published ones are only upper bounds, and one is disputed. On the old cases, which are no test of the changes, it grew the metal in 19 of the 24 that did (RPBE in 4, and rev-vdW-DF2 in 2 if every adsorbate crowds every other), and wrongly in 3 of the 11 that didn't. It was off by 78 K (16%; +58 K) in 18 lowest reported temperatures of growth, against 47 K for guessing, and by 267 K (50%; +255 K) in 8 of decomposition, or 126 K (24%; +37 K) with graphite, against 86 K. Temperatures outside 50 to 650 °C count as those ends, and without graphite 9 of the 15 precursors didn't decompose below 650 °C. Most of the processes that grew the metal burn the ligands of Ru, Rh or Ir, and none confirms the model's growth from a chloride, or of a silicide or an aluminide. The model also missed our pass mark on published processes for Co, Cu, Ni, Pt, W and four nitrides, with no silicide or aluminide among them. They were listed beforehand, but the model was then changed after runs on closely related cycles, and a few weren't calculated. In rev-vdW-DF2 it grew the metal in 13 of 15 that did (7 if every adsorbate crowds every other, and 4 in RPBE), though two of those were only a Cu precursor's own decomposition. The count stayed at 13 until more of nitrogen's steps were added, which made it 14, but that came after these results had been seen, so the gain is no test. It grew the metal in just 2 of 12 more that had been set aside as poorer tests. It grew a conducting nitride in 2 of 10 that did, and only from 450 °C. Of 28 that gave an oxide, another nitride or nothing, it wrongly grew the conductor in 11 (4 with that crowding), and nothing in 14. With O₂ or O₃ as the only co-reactant, all 12 processes of Co, Cu, Ni and W really gave oxides, but it gave the metal in 7. It was off by a mean 122 K (23% of the absolute temperature; +89 K with its sign) in 11 lowest reported temperatures of growth, most of all on the nitrides, against 79 K for guessing their median. In 11 temperatures of decomposition, many only bounds and none on Cu or Ni, it was off by 264 K (51%; +264 K), or 135 K (26%; +84 K) with graphite, against 66 K. Those figures count as 650 °C the 2 that didn't grow below that, and the 7 that didn't decompose (1 with graphite)."], "members": [{"member": "Ir(100)", "note": "None up to 923 K in RPBE. Perhaps lower in rev-vdW-DF2. With shared crowding, 448 K. At 200 °C rev-vdW-DF2 favours solid C after Ir(acac)3, by 0.67 eV an atom; and IrO2 after O3, by 0.51 eV an atom. The model keeps such atoms on top, for another dose to remove, so a real film may be less pure, or that solid. The precursor's carbon has no sink in the model's main runs, so any that stays shuts the face, and limits the growth by assumption. A lack of deposition by the precursor alone, or a window's upper end, is therefore no sign that it's stable. In the other limit, if its carbon can also become graphite with no barrier, which may be too easy, the precursor alone first goes on depositing at 250 °C in rev-vdW-DF2. Only bare C atoms and chains become graphite, so any other fragments can jam the face, and delay that by over 100 K. IrO2 or IrO3 leaves as fast as its vapour pressure in the model allows at 325 to 650 °C in rev-vdW-DF2; 500 to 650 °C in r²SCAN+rVV10; 350 to 650 °C in optB88-vdW. That rate is an upper bound, and the pressure can be several powers of ten off, so any etching, onset or end of growth there is unsure. Up to 400 °C the film is etched as IrO3 in only some functionals (375 to 400 °C in rev-vdW-DF2; 400 °C in optB88-vdW; 50 to 400 °C in RPBE), so that may be their error. At 50 °C that gas's vapour pressure is about 1e-21 Pa in rev-vdW-DF2, 1e-30 Pa in r²SCAN+rVV10, 1e-22 Pa in optB88-vdW and 1e2 Pa in RPBE. Near or below the simulated amounts of C*, DFT's layers rebuild the face or react, so their saturation is unsure, and a real face may go on reacting.", "rev-vdW-DF2": 323.0, "r²SCAN+rVV10": 373.0, "optB88-vdW": 348.0}, {"member": "Ir(111)", "note": "None up to 923 K in RPBE. With shared crowding, 498 K. At 250 °C rev-vdW-DF2 favours solid C after Ir(acac)3, by 0.86 eV an atom; and IrO2 after O3, by 1.05 eV an atom. The model keeps such atoms on top, for another dose to remove, so a real film may be less pure, or that solid. The precursor's carbon has no sink in the model's main runs, so any that stays shuts the face, and limits the growth by assumption. A lack of deposition by the precursor alone, or a window's upper end, is therefore no sign that it's stable. In the other limit, if its carbon can also become graphite with no barrier, which may be too easy, the precursor alone first goes on depositing at 225 °C in rev-vdW-DF2. Only bare C atoms and chains become graphite, so any other fragments can jam the face, and delay that by over 100 K. IrO2 or IrO3 leaves as fast as its vapour pressure in the model allows at 325 to 350 and 425 to 650 °C in rev-vdW-DF2; 500 to 650 °C in r²SCAN+rVV10; 325 to 650 °C in optB88-vdW. That rate is an upper bound, and the pressure can be several powers of ten off, so any etching, onset or end of growth there is unsure. Up to 400 °C the film is etched as IrO3 in only some functionals (400 °C in rev-vdW-DF2; 400 °C in optB88-vdW; 50 to 400 °C in RPBE), so that may be their error. At 50 °C that gas's vapour pressure is about 1e-21 Pa in rev-vdW-DF2, 1e-30 Pa in r²SCAN+rVV10, 1e-22 Pa in optB88-vdW and 1e2 Pa in RPBE.", "rev-vdW-DF2": 423.0, "r²SCAN+rVV10": 398.0, "optB88-vdW": 448.0}, {"member": "Ir(211)", "note": "None up to 923 K in RPBE. With shared crowding, 423 K. At 275 °C rev-vdW-DF2 favours solid C after Ir(acac)3, by 0.67 eV an atom; and IrO2 after O3, by 1.11 eV an atom. The model keeps such atoms on top, for another dose to remove, so a real film may be less pure, or that solid. In the model all sites are alike, and each fragment and top has the best place that was found, so on this face every site can act as the step's edge, and the terraces have no paths of their own. The precursor's carbon has no sink in the model's main runs, so any that stays shuts the face, and limits the growth by assumption. A lack of deposition by the precursor alone, or a window's upper end, is therefore no sign that it's stable. In the other limit, if its carbon can also become graphite with no barrier, which may be too easy, the precursor alone first goes on depositing at 250 °C in rev-vdW-DF2. Only bare C atoms and chains become graphite, so any other fragments can jam the face, and delay that by over 100 K. IrO2 or IrO3 leaves as fast as its vapour pressure in the model allows at 325 and 400 to 650 °C in rev-vdW-DF2; 500 to 650 °C in r²SCAN+rVV10; 325 to 650 °C in optB88-vdW; 75 °C in RPBE. That rate is an upper bound, and the pressure can be several powers of ten off, so any etching, onset or end of growth there is unsure. Up to 400 °C the film is etched as IrO3 in only some functionals (400 °C in rev-vdW-DF2; 400 °C in optB88-vdW; 50 to 400 °C in RPBE), so that may be their error. At 50 °C that gas's vapour pressure is about 1e-21 Pa in rev-vdW-DF2, 1e-30 Pa in r²SCAN+rVV10, 1e-22 Pa in optB88-vdW and 1e2 Pa in RPBE.", "rev-vdW-DF2": 448.0, "r²SCAN+rVV10": 448.0, "optB88-vdW": 448.0}], "agreement": {"margin": 25.0, "all methods": {"on_each_member's_sign": {"agree": 3, "disagree": 0}, "on_each_pair's_order": {"agree": 1, "disagree": 0, "too_close_to_tell": 2}}, "r²SCAN+rVV10 against rev-vdW-DF2": {"on_each_member's_sign": {"agree": 3, "disagree": 0}, "on_each_pair's_order": {"agree": 1, "disagree": 0, "too_close_to_tell": 2}, "mean_difference": 8.33, "mean_absolute_difference_as_percent_of_the_mean_size": 6.3, "mean_absolute_difference_in_changes_between_members_as_percent_of_their_mean_size": 60.0}, "optB88-vdW against rev-vdW-DF2": {"on_each_member's_sign": {"agree": 3, "disagree": 0}, "on_each_pair's_order": {"agree": 2, "disagree": 0, "too_close_to_tell": 1}, "mean_difference": 16.7, "mean_absolute_difference_as_percent_of_the_mean_size": 4.2, "mean_absolute_difference_in_changes_between_members_as_percent_of_their_mean_size": 20.0}}}, {"quantity": "the lowest temperature at which one dose of the precursor by itself leaves a C atom a nm² in broken ligands, in K", "methods_and_checks": ["Our own mean-field simulations of thermal ALD on one face of the film, every 25 °C from 50 to 650 °C, with rate constants from plane-wave DFT: rev-vdW-DF2's structures and vibrations, and each functional's single points. Doses are 10 Pa of the precursor for 2 s and 100 Pa of each co-reactant for 10 s. optB88-vdW is close kin to rev-vdW-DF2, and RPBE has no dispersion, which can give a molecule a false barrier to landing. The model has only the film's own surface and buries free carbon only where a quantity says so, so it can miss the decomposition that ends a real window. It assumes that by-products never return, so that an uphill cycle can run, that a dose of Si or B limits itself, and that just one layer of a compound film can react in a cycle, and mixes freely. It also assumes that H and a co-reactant's own species don't crowd the precursor's, though in DFT's layers they do. Many windows rest on that, so a note gives rev-vdW-DF2's value with shared crowding where it differs. Each cycle has its own list of steps, whose choice can change a carbon-bearing precursor's growth hundreds of times, and decide whether there is any. A full layer can jam, since a step's products need their whole size in it, which can give a false lack of growth. Growth can be very sensitive to those sizes: making one residue 7% smaller cut one cycle's a hundredfold, and giving fragments that differ only in H their own sizes, in place of one, moved some onsets by over 200 K, in several functionals alike. Growth counts as the film's where it's near its composition, the precursor doesn't go on depositing with its residues, and no one foreign solid stays favoured, with over one atom a nm² of its foreign elements on the face, through all the doses (in unlimited growth, the precursor's) of the last cycle, or of most of the last ones where they swing. One usually is after some dose, so a real film may be impure. Growth doesn't count as self-limited where a longer dose of the precursor, or of a co-reactant with Al or Zn, was found to raise the deposit steeply, to several layers. All four functionals put every checked deposition from a halide, a carbonyl or RuO4 too far uphill, by about half of its enthalpy's mean size, so a lack of growth, or etching, may be false even where they agree. This model missed our pass mark against published processes (70% of each outcome right, and temperatures within 50 K, better than guessing their median and 75% in order). So did an earlier version, whose cases guided its changes. It ran at its own doses, on flat faces, and is fitted to no case, but wasn't built blind to any. Growth counted, self-limited or not, at any temperature that the paper tried, unless one foreign solid stayed favoured. The figures are rev-vdW-DF2's. Its new cases are too few for a pass. Of 6 processes that grew the metal, it grew it in 3, but all of those are just old cases with one more dose. In 6 that grew an oxide or a nitride, it grew no metal, but nothing else either. For 7 precursors, its temperatures of decomposition were a mean 219 K from the published ones (42% of the absolute temperature; +162 K with its sign), or 120 K (23%; +40 K) if their carbon can become graphite, against 85 K for guessing their median. Many of the published ones are only upper bounds, and one is disputed. On the old cases, which are no test of the changes, it grew the metal in 19 of the 24 that did (RPBE in 4, and rev-vdW-DF2 in 2 if every adsorbate crowds every other), and wrongly in 3 of the 11 that didn't. It was off by 78 K (16%; +58 K) in 18 lowest reported temperatures of growth, against 47 K for guessing, and by 267 K (50%; +255 K) in 8 of decomposition, or 126 K (24%; +37 K) with graphite, against 86 K. Temperatures outside 50 to 650 °C count as those ends, and without graphite 9 of the 15 precursors didn't decompose below 650 °C. Most of the processes that grew the metal burn the ligands of Ru, Rh or Ir, and none confirms the model's growth from a chloride, or of a silicide or an aluminide. The model also missed our pass mark on published processes for Co, Cu, Ni, Pt, W and four nitrides, with no silicide or aluminide among them. They were listed beforehand, but the model was then changed after runs on closely related cycles, and a few weren't calculated. In rev-vdW-DF2 it grew the metal in 13 of 15 that did (7 if every adsorbate crowds every other, and 4 in RPBE), though two of those were only a Cu precursor's own decomposition. The count stayed at 13 until more of nitrogen's steps were added, which made it 14, but that came after these results had been seen, so the gain is no test. It grew the metal in just 2 of 12 more that had been set aside as poorer tests. It grew a conducting nitride in 2 of 10 that did, and only from 450 °C. Of 28 that gave an oxide, another nitride or nothing, it wrongly grew the conductor in 11 (4 with that crowding), and nothing in 14. With O₂ or O₃ as the only co-reactant, all 12 processes of Co, Cu, Ni and W really gave oxides, but it gave the metal in 7. It was off by a mean 122 K (23% of the absolute temperature; +89 K with its sign) in 11 lowest reported temperatures of growth, most of all on the nitrides, against 79 K for guessing their median. In 11 temperatures of decomposition, many only bounds and none on Cu or Ni, it was off by 264 K (51%; +264 K), or 135 K (26%; +84 K) with graphite, against 66 K. Those figures count as 650 °C the 2 that didn't grow below that, and the 7 that didn't decompose (1 with graphite)."], "members": [{"member": "Ir(100)", "note": "None up to 923 K in RPBE. Perhaps lower in rev-vdW-DF2, r²SCAN+rVV10 and optB88-vdW. The precursor's carbon has no sink in the model's main runs, so any that stays shuts the face, and limits the growth by assumption. A lack of deposition by the precursor alone, or a window's upper end, is therefore no sign that it's stable. In the other limit, if its carbon can also become graphite with no barrier, which may be too easy, the precursor alone first goes on depositing at 250 °C in rev-vdW-DF2. Only bare C atoms and chains become graphite, so any other fragments can jam the face, and delay that by over 100 K. Near or below the simulated amounts of C*, DFT's layers rebuild the face or react, so their saturation is unsure, and a real face may go on reacting.", "rev-vdW-DF2": 323.0, "r²SCAN+rVV10": 323.0, "optB88-vdW": 323.0}, {"member": "Ir(111)", "note": "None up to 923 K in RPBE. Perhaps lower in rev-vdW-DF2, r²SCAN+rVV10 and optB88-vdW. The precursor's carbon has no sink in the model's main runs, so any that stays shuts the face, and limits the growth by assumption. A lack of deposition by the precursor alone, or a window's upper end, is therefore no sign that it's stable. In the other limit, if its carbon can also become graphite with no barrier, which may be too easy, the precursor alone first goes on depositing at 225 °C in rev-vdW-DF2. Only bare C atoms and chains become graphite, so any other fragments can jam the face, and delay that by over 100 K.", "rev-vdW-DF2": 323.0, "r²SCAN+rVV10": 323.0, "optB88-vdW": 323.0}, {"member": "Ir(211)", "note": "None up to 923 K in RPBE. Perhaps lower in rev-vdW-DF2, r²SCAN+rVV10 and optB88-vdW. In the model all sites are alike, and each fragment and top has the best place that was found, so on this face every site can act as the step's edge, and the terraces have no paths of their own. The precursor's carbon has no sink in the model's main runs, so any that stays shuts the face, and limits the growth by assumption. A lack of deposition by the precursor alone, or a window's upper end, is therefore no sign that it's stable. In the other limit, if its carbon can also become graphite with no barrier, which may be too easy, the precursor alone first goes on depositing at 250 °C in rev-vdW-DF2. Only bare C atoms and chains become graphite, so any other fragments can jam the face, and delay that by over 100 K.", "rev-vdW-DF2": 323.0, "r²SCAN+rVV10": 323.0, "optB88-vdW": 323.0}], "agreement": {"margin": 25.0, "all methods": {"on_each_member's_sign": {"agree": 3, "disagree": 0}, "on_each_pair's_order": {"agree": 0, "disagree": 0, "too_close_to_tell": 3}}, "r²SCAN+rVV10 against rev-vdW-DF2": {"on_each_member's_sign": {"agree": 3, "disagree": 0}, "on_each_pair's_order": {"agree": 0, "disagree": 0, "too_close_to_tell": 3}, "mean_difference": 0.0, "mean_absolute_difference_as_percent_of_the_mean_size": 0.0, "mean_absolute_difference_in_changes_between_members_as_percent_of_their_mean_size": null}, "optB88-vdW against rev-vdW-DF2": {"on_each_member's_sign": {"agree": 3, "disagree": 0}, "on_each_pair's_order": {"agree": 0, "disagree": 0, "too_close_to_tell": 3}, "mean_difference": 0.0, "mean_absolute_difference_as_percent_of_the_mean_size": 0.0, "mean_absolute_difference_in_changes_between_members_as_percent_of_their_mean_size": null}}}, {"quantity": "the lowest temperature at which the precursor by itself goes on depositing if its carbon can also become graphite with no barrier, in K", "methods_and_checks": ["Our own mean-field simulations of thermal ALD on one face of the film, every 25 °C from 50 to 650 °C, with rate constants from plane-wave DFT: rev-vdW-DF2's structures and vibrations, and each functional's single points. Doses are 10 Pa of the precursor for 2 s and 100 Pa of each co-reactant for 10 s. optB88-vdW is close kin to rev-vdW-DF2, and RPBE has no dispersion, which can give a molecule a false barrier to landing. The model has only the film's own surface and buries free carbon only where a quantity says so, so it can miss the decomposition that ends a real window. It assumes that by-products never return, so that an uphill cycle can run, that a dose of Si or B limits itself, and that just one layer of a compound film can react in a cycle, and mixes freely. It also assumes that H and a co-reactant's own species don't crowd the precursor's, though in DFT's layers they do. Many windows rest on that, so a note gives rev-vdW-DF2's value with shared crowding where it differs. Each cycle has its own list of steps, whose choice can change a carbon-bearing precursor's growth hundreds of times, and decide whether there is any. A full layer can jam, since a step's products need their whole size in it, which can give a false lack of growth. Growth can be very sensitive to those sizes: making one residue 7% smaller cut one cycle's a hundredfold, and giving fragments that differ only in H their own sizes, in place of one, moved some onsets by over 200 K, in several functionals alike. Growth counts as the film's where it's near its composition, the precursor doesn't go on depositing with its residues, and no one foreign solid stays favoured, with over one atom a nm² of its foreign elements on the face, through all the doses (in unlimited growth, the precursor's) of the last cycle, or of most of the last ones where they swing. One usually is after some dose, so a real film may be impure. Growth doesn't count as self-limited where a longer dose of the precursor, or of a co-reactant with Al or Zn, was found to raise the deposit steeply, to several layers. All four functionals put every checked deposition from a halide, a carbonyl or RuO4 too far uphill, by about half of its enthalpy's mean size, so a lack of growth, or etching, may be false even where they agree. This model missed our pass mark against published processes (70% of each outcome right, and temperatures within 50 K, better than guessing their median and 75% in order). So did an earlier version, whose cases guided its changes. It ran at its own doses, on flat faces, and is fitted to no case, but wasn't built blind to any. Growth counted, self-limited or not, at any temperature that the paper tried, unless one foreign solid stayed favoured. The figures are rev-vdW-DF2's. Its new cases are too few for a pass. Of 6 processes that grew the metal, it grew it in 3, but all of those are just old cases with one more dose. In 6 that grew an oxide or a nitride, it grew no metal, but nothing else either. For 7 precursors, its temperatures of decomposition were a mean 219 K from the published ones (42% of the absolute temperature; +162 K with its sign), or 120 K (23%; +40 K) if their carbon can become graphite, against 85 K for guessing their median. Many of the published ones are only upper bounds, and one is disputed. On the old cases, which are no test of the changes, it grew the metal in 19 of the 24 that did (RPBE in 4, and rev-vdW-DF2 in 2 if every adsorbate crowds every other), and wrongly in 3 of the 11 that didn't. It was off by 78 K (16%; +58 K) in 18 lowest reported temperatures of growth, against 47 K for guessing, and by 267 K (50%; +255 K) in 8 of decomposition, or 126 K (24%; +37 K) with graphite, against 86 K. Temperatures outside 50 to 650 °C count as those ends, and without graphite 9 of the 15 precursors didn't decompose below 650 °C. Most of the processes that grew the metal burn the ligands of Ru, Rh or Ir, and none confirms the model's growth from a chloride, or of a silicide or an aluminide. The model also missed our pass mark on published processes for Co, Cu, Ni, Pt, W and four nitrides, with no silicide or aluminide among them. They were listed beforehand, but the model was then changed after runs on closely related cycles, and a few weren't calculated. In rev-vdW-DF2 it grew the metal in 13 of 15 that did (7 if every adsorbate crowds every other, and 4 in RPBE), though two of those were only a Cu precursor's own decomposition. The count stayed at 13 until more of nitrogen's steps were added, which made it 14, but that came after these results had been seen, so the gain is no test. It grew the metal in just 2 of 12 more that had been set aside as poorer tests. It grew a conducting nitride in 2 of 10 that did, and only from 450 °C. Of 28 that gave an oxide, another nitride or nothing, it wrongly grew the conductor in 11 (4 with that crowding), and nothing in 14. With O₂ or O₃ as the only co-reactant, all 12 processes of Co, Cu, Ni and W really gave oxides, but it gave the metal in 7. It was off by a mean 122 K (23% of the absolute temperature; +89 K with its sign) in 11 lowest reported temperatures of growth, most of all on the nitrides, against 79 K for guessing their median. In 11 temperatures of decomposition, many only bounds and none on Cu or Ni, it was off by 264 K (51%; +264 K), or 135 K (26%; +84 K) with graphite, against 66 K. Those figures count as 650 °C the 2 that didn't grow below that, and the 7 that didn't decompose (1 with graphite)."], "members": [{"member": "Ir(100)", "note": "No temperature can be given in RPBE. With shared crowding, 498 K. The precursor's carbon has no sink in the model's main runs, so any that stays shuts the face, and limits the growth by assumption. A lack of deposition by the precursor alone, or a window's upper end, is therefore no sign that it's stable. In the other limit, if its carbon can also become graphite with no barrier, which may be too easy, the precursor alone first goes on depositing at 250 °C in rev-vdW-DF2. Only bare C atoms and chains become graphite, so any other fragments can jam the face, and delay that by over 100 K. Near or below the simulated amounts of C*, DFT's layers rebuild the face or react, so their saturation is unsure, and a real face may go on reacting.", "rev-vdW-DF2": 523.0, "r²SCAN+rVV10": 548.0, "optB88-vdW": 523.0}, {"member": "Ir(111)", "note": "No temperature can be given in RPBE. The precursor's carbon has no sink in the model's main runs, so any that stays shuts the face, and limits the growth by assumption. A lack of deposition by the precursor alone, or a window's upper end, is therefore no sign that it's stable. In the other limit, if its carbon can also become graphite with no barrier, which may be too easy, the precursor alone first goes on depositing at 225 °C in rev-vdW-DF2. Only bare C atoms and chains become graphite, so any other fragments can jam the face, and delay that by over 100 K.", "rev-vdW-DF2": 498.0, "r²SCAN+rVV10": 548.0, "optB88-vdW": 498.0}, {"member": "Ir(211)", "note": "No temperature can be given in RPBE. In the model all sites are alike, and each fragment and top has the best place that was found, so on this face every site can act as the step's edge, and the terraces have no paths of their own. The precursor's carbon has no sink in the model's main runs, so any that stays shuts the face, and limits the growth by assumption. A lack of deposition by the precursor alone, or a window's upper end, is therefore no sign that it's stable. In the other limit, if its carbon can also become graphite with no barrier, which may be too easy, the precursor alone first goes on depositing at 250 °C in rev-vdW-DF2. Only bare C atoms and chains become graphite, so any other fragments can jam the face, and delay that by over 100 K.", "rev-vdW-DF2": 523.0, "r²SCAN+rVV10": 548.0, "optB88-vdW": 498.0}], "agreement": {"margin": 25.0, "all methods": {"on_each_member's_sign": {"agree": 3, "disagree": 0}, "on_each_pair's_order": {"agree": 0, "disagree": 0, "too_close_to_tell": 3}}, "r²SCAN+rVV10 against rev-vdW-DF2": {"on_each_member's_sign": {"agree": 3, "disagree": 0}, "on_each_pair's_order": {"agree": 0, "disagree": 0, "too_close_to_tell": 3}, "mean_difference": 33.3, "mean_absolute_difference_as_percent_of_the_mean_size": 6.5, "mean_absolute_difference_in_changes_between_members_as_percent_of_their_mean_size": null}, "optB88-vdW against rev-vdW-DF2": {"on_each_member's_sign": {"agree": 3, "disagree": 0}, "on_each_pair's_order": {"agree": 0, "disagree": 0, "too_close_to_tell": 3}, "mean_difference": -8.33, "mean_absolute_difference_as_percent_of_the_mean_size": 1.6, "mean_absolute_difference_in_changes_between_members_as_percent_of_their_mean_size": null}}}, {"quantity": "the width of the film's window of self-limited growth up to 400 °C, in K (25 for each temperature in it)", "methods_and_checks": ["Our own mean-field simulations of thermal ALD on one face of the film, every 25 °C from 50 to 650 °C, with rate constants from plane-wave DFT: rev-vdW-DF2's structures and vibrations, and each functional's single points. Doses are 10 Pa of the precursor for 2 s and 100 Pa of each co-reactant for 10 s. optB88-vdW is close kin to rev-vdW-DF2, and RPBE has no dispersion, which can give a molecule a false barrier to landing. The model has only the film's own surface and buries free carbon only where a quantity says so, so it can miss the decomposition that ends a real window. It assumes that by-products never return, so that an uphill cycle can run, that a dose of Si or B limits itself, and that just one layer of a compound film can react in a cycle, and mixes freely. It also assumes that H and a co-reactant's own species don't crowd the precursor's, though in DFT's layers they do. Many windows rest on that, so a note gives rev-vdW-DF2's value with shared crowding where it differs. Each cycle has its own list of steps, whose choice can change a carbon-bearing precursor's growth hundreds of times, and decide whether there is any. A full layer can jam, since a step's products need their whole size in it, which can give a false lack of growth. Growth can be very sensitive to those sizes: making one residue 7% smaller cut one cycle's a hundredfold, and giving fragments that differ only in H their own sizes, in place of one, moved some onsets by over 200 K, in several functionals alike. Growth counts as the film's where it's near its composition, the precursor doesn't go on depositing with its residues, and no one foreign solid stays favoured, with over one atom a nm² of its foreign elements on the face, through all the doses (in unlimited growth, the precursor's) of the last cycle, or of most of the last ones where they swing. One usually is after some dose, so a real film may be impure. Growth doesn't count as self-limited where a longer dose of the precursor, or of a co-reactant with Al or Zn, was found to raise the deposit steeply, to several layers. All four functionals put every checked deposition from a halide, a carbonyl or RuO4 too far uphill, by about half of its enthalpy's mean size, so a lack of growth, or etching, may be false even where they agree. This model missed our pass mark against published processes (70% of each outcome right, and temperatures within 50 K, better than guessing their median and 75% in order). So did an earlier version, whose cases guided its changes. It ran at its own doses, on flat faces, and is fitted to no case, but wasn't built blind to any. Growth counted, self-limited or not, at any temperature that the paper tried, unless one foreign solid stayed favoured. The figures are rev-vdW-DF2's. Its new cases are too few for a pass. Of 6 processes that grew the metal, it grew it in 3, but all of those are just old cases with one more dose. In 6 that grew an oxide or a nitride, it grew no metal, but nothing else either. For 7 precursors, its temperatures of decomposition were a mean 219 K from the published ones (42% of the absolute temperature; +162 K with its sign), or 120 K (23%; +40 K) if their carbon can become graphite, against 85 K for guessing their median. Many of the published ones are only upper bounds, and one is disputed. On the old cases, which are no test of the changes, it grew the metal in 19 of the 24 that did (RPBE in 4, and rev-vdW-DF2 in 2 if every adsorbate crowds every other), and wrongly in 3 of the 11 that didn't. It was off by 78 K (16%; +58 K) in 18 lowest reported temperatures of growth, against 47 K for guessing, and by 267 K (50%; +255 K) in 8 of decomposition, or 126 K (24%; +37 K) with graphite, against 86 K. Temperatures outside 50 to 650 °C count as those ends, and without graphite 9 of the 15 precursors didn't decompose below 650 °C. Most of the processes that grew the metal burn the ligands of Ru, Rh or Ir, and none confirms the model's growth from a chloride, or of a silicide or an aluminide. The model also missed our pass mark on published processes for Co, Cu, Ni, Pt, W and four nitrides, with no silicide or aluminide among them. They were listed beforehand, but the model was then changed after runs on closely related cycles, and a few weren't calculated. In rev-vdW-DF2 it grew the metal in 13 of 15 that did (7 if every adsorbate crowds every other, and 4 in RPBE), though two of those were only a Cu precursor's own decomposition. The count stayed at 13 until more of nitrogen's steps were added, which made it 14, but that came after these results had been seen, so the gain is no test. It grew the metal in just 2 of 12 more that had been set aside as poorer tests. It grew a conducting nitride in 2 of 10 that did, and only from 450 °C. Of 28 that gave an oxide, another nitride or nothing, it wrongly grew the conductor in 11 (4 with that crowding), and nothing in 14. With O₂ or O₃ as the only co-reactant, all 12 processes of Co, Cu, Ni and W really gave oxides, but it gave the metal in 7. It was off by a mean 122 K (23% of the absolute temperature; +89 K with its sign) in 11 lowest reported temperatures of growth, most of all on the nitrides, against 79 K for guessing their median. In 11 temperatures of decomposition, many only bounds and none on Cu or Ni, it was off by 264 K (51%; +264 K), or 135 K (26%; +84 K) with graphite, against 66 K. Those figures count as 650 °C the 2 that didn't grow below that, and the 7 that didn't decompose (1 with graphite)."], "members": [{"member": "Ir(100)", "note": "With shared crowding, 200 K. The precursor's own deposition leaves 200 K of rev-vdW-DF2's window if its carbon can also become graphite with no barrier. At 200 °C rev-vdW-DF2 favours solid C after Ir(acac)3, by 0.67 eV an atom; and IrO2 after O3, by 0.51 eV an atom. The model keeps such atoms on top, for another dose to remove, so a real film may be less pure, or that solid. The precursor's carbon has no sink in the model's main runs, so any that stays shuts the face, and limits the growth by assumption. A lack of deposition by the precursor alone, or a window's upper end, is therefore no sign that it's stable. In the other limit, if its carbon can also become graphite with no barrier, which may be too easy, the precursor alone first goes on depositing at 250 °C in rev-vdW-DF2. Only bare C atoms and chains become graphite, so any other fragments can jam the face, and delay that by over 100 K. IrO2 or IrO3 leaves as fast as its vapour pressure in the model allows at 325 to 650 °C in rev-vdW-DF2; 500 to 650 °C in r²SCAN+rVV10; 350 to 650 °C in optB88-vdW. That rate is an upper bound, and the pressure can be several powers of ten off, so any etching, onset or end of growth there is unsure. Up to 400 °C the film is etched as IrO3 in only some functionals (375 to 400 °C in rev-vdW-DF2; 400 °C in optB88-vdW; 50 to 400 °C in RPBE), so that may be their error. At 50 °C that gas's vapour pressure is about 1e-21 Pa in rev-vdW-DF2, 1e-30 Pa in r²SCAN+rVV10, 1e-22 Pa in optB88-vdW and 1e2 Pa in RPBE. Near or below the simulated amounts of C*, DFT's layers rebuild the face or react, so their saturation is unsure, and a real face may go on reacting.", "rev-vdW-DF2": 325.0, "r²SCAN+rVV10": 325.0, "optB88-vdW": 300.0, "RPBE": 0.0}, {"member": "Ir(111)", "note": "With shared crowding, 175 K. The precursor's own deposition leaves 100 K of rev-vdW-DF2's window if its carbon can also become graphite with no barrier. At 250 °C rev-vdW-DF2 favours solid C after Ir(acac)3, by 0.86 eV an atom; and IrO2 after O3, by 1.05 eV an atom. The model keeps such atoms on top, for another dose to remove, so a real film may be less pure, or that solid. The precursor's carbon has no sink in the model's main runs, so any that stays shuts the face, and limits the growth by assumption. A lack of deposition by the precursor alone, or a window's upper end, is therefore no sign that it's stable. In the other limit, if its carbon can also become graphite with no barrier, which may be too easy, the precursor alone first goes on depositing at 225 °C in rev-vdW-DF2. Only bare C atoms and chains become graphite, so any other fragments can jam the face, and delay that by over 100 K. IrO2 or IrO3 leaves as fast as its vapour pressure in the model allows at 325 to 350 and 425 to 650 °C in rev-vdW-DF2; 500 to 650 °C in r²SCAN+rVV10; 325 to 650 °C in optB88-vdW. That rate is an upper bound, and the pressure can be several powers of ten off, so any etching, onset or end of growth there is unsure. Up to 400 °C the film is etched as IrO3 in only some functionals (400 °C in rev-vdW-DF2; 400 °C in optB88-vdW; 50 to 400 °C in RPBE), so that may be their error. At 50 °C that gas's vapour pressure is about 1e-21 Pa in rev-vdW-DF2, 1e-30 Pa in r²SCAN+rVV10, 1e-22 Pa in optB88-vdW and 1e2 Pa in RPBE.", "rev-vdW-DF2": 225.0, "r²SCAN+rVV10": 300.0, "optB88-vdW": 200.0, "RPBE": 0.0}, {"member": "Ir(211)", "note": "With shared crowding, 250 K. The precursor's own deposition leaves 75 K of rev-vdW-DF2's window if its carbon can also become graphite with no barrier. At 275 °C rev-vdW-DF2 favours solid C after Ir(acac)3, by 0.67 eV an atom; and IrO2 after O3, by 1.11 eV an atom. The model keeps such atoms on top, for another dose to remove, so a real film may be less pure, or that solid. In the model all sites are alike, and each fragment and top has the best place that was found, so on this face every site can act as the step's edge, and the terraces have no paths of their own. The precursor's carbon has no sink in the model's main runs, so any that stays shuts the face, and limits the growth by assumption. A lack of deposition by the precursor alone, or a window's upper end, is therefore no sign that it's stable. In the other limit, if its carbon can also become graphite with no barrier, which may be too easy, the precursor alone first goes on depositing at 250 °C in rev-vdW-DF2. Only bare C atoms and chains become graphite, so any other fragments can jam the face, and delay that by over 100 K. IrO2 or IrO3 leaves as fast as its vapour pressure in the model allows at 325 and 400 to 650 °C in rev-vdW-DF2; 500 to 650 °C in r²SCAN+rVV10; 325 to 650 °C in optB88-vdW; 75 °C in RPBE. That rate is an upper bound, and the pressure can be several powers of ten off, so any etching, onset or end of growth there is unsure. Up to 400 °C the film is etched as IrO3 in only some functionals (400 °C in rev-vdW-DF2; 400 °C in optB88-vdW; 50 to 400 °C in RPBE), so that may be their error. At 50 °C that gas's vapour pressure is about 1e-21 Pa in rev-vdW-DF2, 1e-30 Pa in r²SCAN+rVV10, 1e-22 Pa in optB88-vdW and 1e2 Pa in RPBE.", "rev-vdW-DF2": 225.0, "r²SCAN+rVV10": 250.0, "optB88-vdW": 225.0, "RPBE": 0.0}], "agreement": {"margin": 25.0, "all methods but RPBE": {"on_each_member's_sign": {"agree": 3, "disagree": 0}, "on_each_pair's_order": {"agree": 1, "disagree": 0, "too_close_to_tell": 2}}, "all methods": {"on_each_member's_sign": {"agree": 0, "disagree": 0, "too_close_to_tell": 3}, "on_each_pair's_order": {"agree": 0, "disagree": 0, "too_close_to_tell": 3}}, "r²SCAN+rVV10 against rev-vdW-DF2": {"on_each_member's_sign": {"agree": 3, "disagree": 0}, "on_each_pair's_order": {"agree": 1, "disagree": 0, "too_close_to_tell": 2}, "mean_difference": 33.3, "mean_absolute_difference_as_percent_of_the_mean_size": 12.9, "mean_absolute_difference_in_changes_between_members_as_percent_of_their_mean_size": 75.0}, "optB88-vdW against rev-vdW-DF2": {"on_each_member's_sign": {"agree": 3, "disagree": 0}, "on_each_pair's_order": {"agree": 2, "disagree": 0, "too_close_to_tell": 1}, "mean_difference": -16.7, "mean_absolute_difference_as_percent_of_the_mean_size": 6.5, "mean_absolute_difference_in_changes_between_members_as_percent_of_their_mean_size": 25.0}, "RPBE against rev-vdW-DF2": {"on_each_member's_sign": {"agree": 0, "disagree": 0, "too_close_to_tell": 3}, "on_each_pair's_order": {"agree": 0, "disagree": 0, "too_close_to_tell": 3}, "mean_difference": -258.0, "mean_absolute_difference_as_percent_of_the_mean_size": 100.0, "mean_absolute_difference_in_changes_between_members_as_percent_of_their_mean_size": 100.0}}}]}